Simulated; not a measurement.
{"material": "R-3 Ba₂BiSbO₆(10-11) on Imma MgB₇(001)", "family": "junctions of semiconductors and insulators", "design": {"substrate": "MgB7", "film": "Ba2BiSbO6", "fit": 1}, "method": "One abrupt interface between two stoichiometric slabs in vacuum, at 0 K, with the film strained to the substrate. Indices are on the axes of each space group's standard setting. Each crystal was relaxed beforehand in r²SCAN+rVV10 in VASP. The learned potential PET-MAD ranked its faces and endings, and with D3 chose the arrangement, and but for magnetic metals and some other magnets set the film's thinning and inner displacements and each slab's far face, which DFT holds as they are. r²SCAN+rVV10 in our DFT code (PAW, 480 eV, dipole correction) relaxed up to 6 Å on each side of the interface, and the same atoms of each slab alone, for up to three pairs of endings. The values are those of the pair with the highest work of separation less the cost of its two cuts, which is the potential's less what the bare slabs gain in DFT. Band edges are those of the unstrained bulk crystals in HSE06, plus any spin–orbit shift, lined up by the atoms' potentials in each slab's middle, and followed to the interface along any field there. The spin–orbit shifts of Ba₂BiSbO₆ are HSE06's own, on that build. They're how far the whole zone's edges move, against the mean potential, when the coupling is turned on.", "check_against_measurements": {"summary": "The valence offsets were compared with published measurements on 103 pairs, whatever face was measured, and the conduction offsets on 40, many of them derived from measured gaps. They were 0.91 and 0.93 eV off (root mean square). Half of the valence offsets were within 0.38 eV, but 19 missed by over 1 eV, and the worst by 3.9 eV. Sorted afterwards, those with a face that is said to be made neutral by a partly filled plane, or with a warning of a field, did no better than predicting no change, and those with a gap of over 6 eV were about 1.2 eV off. The work and the dipole are unchecked. About a fifth of the library was added after this comparison: most of its magnets, ordered alloys and semimetals, every crystal of over 24 atoms, and those with Pr, Nd or a noble gas.", "properties": {"valence offset": {"bar": "missed, with a mean error in a change of 0.92 eV, against a bar of 0.35 and 1.76 for predicting no change", "least_change_taken_as_resolved": "0.95 eV"}, "conduction offset": {"bar": "missed, with a mean error in a change of 0.70 eV, against a bar of 0.35 and 1.42 for predicting no change", "least_change_taken_as_resolved": "0.95 eV"}}}, "known_limit": "Our DFT code often warns that a k-mesh, which is shifted off Γ, lacks the crystal's symmetry. For 107 bulk crystals with that warning, the HSE06 gaps were within 0.1 eV of VASP's. Its effect on the slabs is untested.", "warnings": ["Only those faces of MgB₇ that have small cells were tried, so it may have one of lower energy.", "Nothing tests how far the two crystals would react in time, or whether this interface could be grown. Other faces, endings or oxygen contents can give very different values."], "caution": "Some of these results are doubtful; see the notes after them.", "substrate": {"formula": "MgB7", "space_group": "Imma", "lattice_lengths_A": [5.954, 10.416, 8.092], "face": "(001)", "cells_in_the_ending": 1, "outer_planes_before_relaxing": "Mg, B₆ at 0.7 Å, MgB₂ at 1.0 Å, B₆ at 1.7 Å (the cut goes through a plane of Mg₂, and leaves it partly filled, with Mg)", "on_the_relaxed_bare_face": "each element's outermost atom lies at a depth of 0.0 Å for Mg and 0.8 Å for B", "hse06_gap_eV": 2.15, "r2scan_rvv10_gap_without_spin_orbit_coupling_eV": 1.67, "spin_orbit_coupling_included": false, "bare_ionisation_energy_eV": 5.49, "bare_electron_affinity_eV": 3.34}, "film": {"formula": "Ba2BiSbO6", "space_group": "R-3", "lattice_lengths_A": [6.066, 6.066, 14.669], "face": "(10-11)", "cells_in_the_ending": 2, "outer_planes_before_relaxing": "Bi, Ba₂O₄ at 1.2 Å, O₂ at 1.6 Å, Sb₂ at 2.5 Å", "on_the_relaxed_bare_face": "each element's outermost atom lies at a depth of 0.0 Å for Bi, 0.7 Å for O, 1.0 Å for Ba and 2.2 Å for Sb", "note": "The lattice lengths are the unstrained crystal's, and the bare levels the strained film's.", "hse06_gap_eV": 2.59, "r2scan_rvv10_gap_without_spin_orbit_coupling_eV": 2.34, "spin_orbit_coupling_included": true, "bare_ionisation_energy_eV": 3.91, "bare_electron_affinity_eV": 1.32}, "fit": "2 cells of Ba₂BiSbO₆(10-11) on 1 of MgB₇(001), with [1-10-1] along [100], in 62.0 Å² and 208 atoms; the film is strained by −0.2% and −1.3% in the plane and +0.9% along its normal", "values": {"valence_offset_eV": -1.1, "conduction_offset_eV": -0.65, "work_of_separation_J_per_m2": 2.31, "shortest_distance_across_A": 1.41, "interface_dipole_eV": -2.68, "alignment": "staggered (type II), with the lower conduction edge in Ba₂BiSbO₆ and the higher valence edge in MgB₇"}, "standard_errors": {}, "definitions": {"valence_offset_eV": "The film's valence edge less the substrate's.", "conduction_offset_eV": "The film's conduction edge less the substrate's.", "work_of_separation_J_per_m2": "The energy to part the interface into two relaxed slabs, with the film still strained.", "shortest_distance_across_A": "The shortest distance between an atom of the substrate and one of the film.", "interface_dipole_eV": "How far joining raises the film's levels against the substrate's, from where a common vacuum level puts them."}, "search": ["the learned potential PET-MAD, with D3's dispersion, relaxed 32 placings, and has a work of separation of 2.42 J/m² for this one", "MgB₇ ends, before relaxing and in one cell of its face, in Mg, B₆ at 0.7 Å, MgB₂ at 1.0 Å, B₆ at 1.7 Å (the cut goes through a plane of Mg₂, and leaves it partly filled, with Mg)", "Ba₂BiSbO₆(10-11) is made neutral by a partly filled outer plane, and ends, before relaxing and in 2 cells of its face, in Bi, Ba₂O₄ at 1.2 Å, O₂ at 1.6 Å, Sb₂ at 2.5 Å"], "other_endings": [], "bonding": "shortest distance across 1.41 Å (O–B, the film's atom first); contacts within 1.17 times their covalent radii and 0.7 Å of both atoms' shortest: O–B 1.6 per nm² at 1.41 Å, O–Mg 8.1 per nm² at 1.90–2.08 Å, Bi–B 3.2 per nm² at 2.37–2.62 Å, Ba–B 8.1 per nm² at 3.05–3.42 Å", "structure": {"cell_A": [[5.954, 0.0, 0.0], [0.0, 10.416, 0.0], [0.0, 0.0, 50.4]], "symbols": "Mg B B B B B B Mg B B B B B B B B B B B B B B B B Mg B B B B B B Mg Mg B B B B B B Mg B B B B B B B B B B B B B B B B Mg B B B B B B Mg Mg B B B B B B Mg B B B B B B B B B B B B B B B B Mg B B B B B B Mg Mg B B B B B B Mg B B B B B B B B B B B B B B B B Mg B B B B B B Mg Bi O O Ba Ba O O O O Sb Sb O O O O Ba Ba O O Bi Bi O O Ba Ba O O O O Sb Sb O O O O Ba Ba O O Bi Bi O O Ba Ba O O O O Sb Sb O O O O Ba Ba O O Bi Bi O O Ba Ba O O O O Sb Sb O O O O Ba Ba O O Bi", "substrate_atoms": 128, "positions_from_the_learned_potential_A": [[4.22, 2.6, 6.98], [2.98, 0.79, 7.58], [2.97, 4.41, 7.58], [2.13, 9.78, 7.75], [3.81, 5.86, 7.75], [3.81, 9.76, 7.75], [2.13, 5.84, 7.75], [0.07, 7.79, 7.84], [0.02, 3.44, 8.21], [0.02, 1.77, 8.21], [4.51, 0.82, 8.51], [1.46, 4.35, 8.5], [1.46, 0.85, 8.49], [4.5, 4.39, 8.52], [2.97, 8.66, 8.82], [2.97, 6.96, 8.82], [2.97, 1.75, 9.11], [2.97, 3.46, 9.11], [1.46, 9.61, 9.33], [4.49, 6.02, 9.33], [4.49, 9.6, 9.33], [1.46, 6.01, 9.33], [5.95, 6.73, 9.91], [5.95, 8.89, 9.9], [0.05, 2.6, 10.36], [3.9, 0.68, 10.24], [2.05, 4.53, 10.24], [2.05, 0.68, 10.24], [3.9, 4.53, 10.24], [2.98, 9.58, 10.38], [2.98, 6.04, 10.38], [1.5, 7.81, 10.99], [4.46, 7.81, 10.99], [0.0, 6.07, 11.58], [5.95, 9.55, 11.57], [5.01, 4.54, 11.67], [0.94, 0.66, 11.67], [0.94, 4.55, 11.67], [5.01, 0.66, 11.67], [2.98, 2.6, 11.9], [2.98, 8.94, 12.06], [2.98, 6.68, 12.06], [1.47, 6.02, 12.63], [4.48, 9.6, 12.63], [4.48, 6.02, 12.63], [1.47, 9.6, 12.63], [0.0, 3.48, 12.8], [5.95, 1.73, 12.8], [0.0, 6.94, 13.19], [0.0, 8.68, 13.19], [4.48, 4.39, 13.36], [1.47, 0.81, 13.36], [1.47, 4.39, 13.36], [4.48, 0.81, 13.36], [2.98, 1.48, 13.93], [2.98, 3.73, 13.93], [2.98, 7.81, 14.09], [0.93, 5.87, 14.32], [5.03, 9.75, 14.32], [5.03, 5.87, 14.32], [0.93, 9.75, 14.32], [0.0, 4.35, 14.42], [5.95, 0.86, 14.42], [4.47, 2.6, 15.02], [1.49, 2.6, 15.02], [2.98, 0.86, 15.61], [2.98, 4.35, 15.61], [2.05, 9.75, 15.72], [3.9, 5.87, 15.72], [3.9, 9.75, 15.72], [2.05, 5.87, 15.72], [5.95, 7.81, 15.94], [0.0, 3.73, 16.11], [0.0, 1.48, 16.11], [4.45, 0.81, 16.68], [1.51, 4.39, 16.68], [1.51, 0.81, 16.68], [4.45, 4.39, 16.68], [2.98, 8.68, 16.84], [2.98, 6.94, 16.84], [2.98, 1.73, 17.24], [2.98, 3.48, 17.24], [1.51, 9.6, 17.4], [4.45, 6.02, 17.4], [4.45, 9.6, 17.4], [1.51, 6.02, 17.4], [0.0, 6.68, 17.98], [5.95, 8.94, 17.98], [5.79, 2.6, 18.19], [3.91, 0.67, 18.37], [2.04, 4.55, 18.35], [2.04, 0.66, 18.35], [3.91, 4.54, 18.36], [2.98, 9.56, 18.47], [2.98, 6.07, 18.46], [1.49, 7.81, 19.08], [4.48, 7.81, 19.09], [0.01, 6.03, 19.65], [5.95, 9.59, 19.62], [5.02, 4.52, 19.78], [0.93, 0.69, 19.78], [0.93, 4.52, 19.77], [5.02, 0.69, 19.81], [2.74, 2.59, 19.67], [2.99, 8.88, 20.2], [2.99, 6.74, 20.2], [1.51, 6.0, 20.67], [4.5, 9.64, 20.71], [4.46, 6.01, 20.71], [1.47, 9.63, 20.67], [0.01, 3.41, 20.9], [0.03, 1.72, 20.94], [0.02, 6.95, 21.24], [0.01, 8.7, 21.22], [4.47, 4.33, 21.51], [1.54, 0.83, 21.47], [1.54, 4.32, 21.47], [4.5, 0.85, 21.55], [3.02, 1.74, 21.79], [3.01, 3.38, 21.78], [2.98, 5.1, 23.38], [0.9, 5.8, 22.27], [5.1, 9.77, 22.33], [5.2, 5.76, 22.23], [0.94, 9.73, 22.29], [0.04, 4.36, 22.35], [0.12, 0.85, 22.65], [0.61, 3.29, 24.27], [0.71, 6.8, 43.42], [0.78, 8.73, 42.75], [3.58, 3.75, 42.62], [3.76, 9.05, 42.42], [0.95, 3.01, 42.4], [2.22, 0.74, 42.11], [4.98, 6.42, 42.26], [5.32, 0.75, 42.13], [2.09, 6.13, 42.03], [0.78, 10.24, 41.19], [3.73, 5.07, 41.25], [2.14, 9.14, 40.25], [5.33, 4.17, 40.44], [5.35, 9.19, 40.19], [2.46, 4.02, 40.08], [3.8, 1.64, 40.12], [0.7, 6.76, 39.84], [0.8, 1.22, 39.75], [3.75, 6.42, 39.8], [3.69, 8.51, 38.71], [0.75, 3.28, 38.72], [3.67, 0.12, 37.61], [0.69, 5.33, 37.61], [0.72, 10.24, 37.44], [3.7, 5.03, 37.44], [4.97, 2.59, 37.32], [1.99, 7.8, 37.32], [2.17, 2.44, 37.11], [5.14, 7.65, 37.11], [3.69, 1.54, 36.21], [0.71, 6.75, 36.21], [5.21, 0.63, 35.3], [2.23, 5.84, 35.3], [2.41, 0.48, 35.09], [5.38, 5.69, 35.09], [0.7, 3.26, 34.97], [3.67, 8.47, 34.97], [3.7, 2.95, 34.8], [0.73, 8.16, 34.8], [0.69, 10.21, 33.71], [3.67, 5.0, 33.71], [0.66, 1.84, 32.62], [3.64, 7.05, 32.62], [3.67, 1.54, 32.45], [0.69, 6.74, 32.45], [1.95, 4.31, 32.32], [4.93, 9.52, 32.32], [5.11, 4.16, 32.12], [2.13, 9.37, 32.12], [0.68, 3.25, 31.21], [3.65, 8.46, 31.21], [2.2, 2.35, 30.3], [5.17, 7.55, 30.3], [5.35, 2.2, 30.1], [2.37, 7.41, 30.1], [3.64, 4.97, 29.97], [0.66, 10.18, 29.97], [0.69, 4.67, 29.8], [3.67, 9.88, 29.8], [3.67, 1.5, 28.68], [0.68, 6.7, 28.75], [3.49, 3.56, 27.7], [0.82, 8.83, 27.68], [0.69, 3.28, 27.56], [3.6, 8.4, 27.36], [4.89, 5.98, 27.37], [2.04, 0.96, 26.94], [2.11, 5.88, 27.07], [5.3, 0.9, 27.14], [3.64, 4.88, 26.23], [0.68, 10.13, 26.23], [5.15, 3.85, 25.46], [2.15, 9.25, 25.21], [2.33, 3.91, 24.97], [5.19, 9.24, 25.36], [0.41, 6.87, 25.1], [3.67, 1.32, 24.76], [3.76, 6.22, 24.78], [0.26, 1.45, 23.91], [2.89, 8.54, 23.0]], "relaxed_positions_A": [[4.22, 2.6, 6.98], [2.98, 0.79, 7.58], [2.97, 4.41, 7.58], [2.13, 9.78, 7.75], [3.81, 5.86, 7.75], [3.81, 9.76, 7.75], [2.13, 5.84, 7.75], [0.07, 7.79, 7.84], [0.02, 3.44, 8.21], [0.02, 1.77, 8.21], [4.51, 0.82, 8.51], [1.46, 4.35, 8.5], [1.46, 0.85, 8.49], [4.5, 4.39, 8.52], [2.97, 8.66, 8.82], [2.97, 6.96, 8.82], [2.97, 1.75, 9.11], [2.97, 3.46, 9.11], [1.46, 9.61, 9.33], [4.49, 6.02, 9.33], [4.49, 9.6, 9.33], [1.46, 6.01, 9.33], [5.95, 6.73, 9.91], [5.95, 8.89, 9.9], [0.05, 2.6, 10.36], [3.9, 0.68, 10.24], [2.05, 4.53, 10.24], [2.05, 0.68, 10.24], [3.9, 4.53, 10.24], [2.98, 9.58, 10.38], [2.98, 6.04, 10.38], [1.5, 7.81, 10.99], [4.46, 7.81, 10.99], [0.0, 6.07, 11.58], [5.95, 9.55, 11.57], [5.01, 4.54, 11.67], [0.94, 0.66, 11.67], [0.94, 4.55, 11.67], [5.01, 0.66, 11.67], [2.98, 2.6, 11.9], [2.98, 8.94, 12.06], [2.98, 6.68, 12.06], [1.47, 6.02, 12.63], [4.48, 9.6, 12.63], [4.48, 6.02, 12.63], [1.47, 9.6, 12.63], [0.0, 3.48, 12.8], [5.95, 1.73, 12.8], [0.0, 6.94, 13.19], [0.0, 8.68, 13.19], [4.48, 4.39, 13.36], [1.47, 0.81, 13.36], [1.47, 4.39, 13.36], [4.48, 0.81, 13.36], [2.98, 1.48, 13.93], [2.98, 3.73, 13.93], [2.98, 7.81, 14.09], [0.93, 5.87, 14.32], [5.03, 9.75, 14.32], [5.03, 5.87, 14.32], [0.93, 9.75, 14.32], [0.0, 4.35, 14.42], [5.95, 0.86, 14.42], [4.47, 2.6, 15.02], [1.49, 2.6, 15.02], [2.98, 0.86, 15.61], [2.98, 4.35, 15.61], [2.05, 9.75, 15.72], [3.9, 5.87, 15.72], [3.9, 9.75, 15.72], [2.05, 5.87, 15.72], [5.95, 7.81, 15.94], [0.0, 3.73, 16.11], [0.0, 1.48, 16.11], [4.45, 0.81, 16.68], [1.51, 4.39, 16.68], [1.51, 0.81, 16.68], [4.45, 4.39, 16.68], [2.98, 8.68, 16.84], [2.98, 6.94, 16.84], [2.98, 1.73, 17.24], [2.98, 3.48, 17.24], [1.51, 9.6, 17.4], [4.45, 6.02, 17.4], [4.45, 9.6, 17.4], [1.51, 6.02, 17.4], [0.0, 6.68, 17.98], [5.95, 8.94, 17.98], [5.81, 2.58, 18.16], [3.9, 0.67, 18.38], [2.05, 4.56, 18.36], [2.04, 0.65, 18.37], [3.91, 4.54, 18.37], [2.98, 9.55, 18.47], [2.99, 6.08, 18.46], [1.49, 7.81, 19.08], [4.49, 7.81, 19.09], [0.02, 6.01, 19.62], [5.96, 9.6, 19.63], [5.04, 4.49, 19.81], [0.93, 0.7, 19.86], [0.93, 4.5, 19.81], [5.02, 0.7, 19.86], [2.79, 2.58, 19.71], [2.99, 8.9, 20.17], [3.0, 6.72, 20.16], [1.53, 6.0, 20.67], [4.46, 9.61, 20.71], [4.46, 5.99, 20.69], [1.5, 9.62, 20.68], [0.05, 3.44, 21.01], [0.05, 1.73, 21.07], [0.02, 6.94, 21.16], [0.01, 8.66, 21.15], [4.5, 4.33, 21.55], [1.55, 0.8, 21.58], [1.57, 4.35, 21.49], [4.5, 0.81, 21.63], [3.02, 1.74, 21.87], [3.05, 3.39, 21.8], [2.61, 4.44, 23.67], [0.97, 5.95, 22.3], [5.22, 9.76, 22.2], [5.24, 5.77, 22.15], [0.96, 9.62, 22.33], [0.11, 4.42, 22.6], [0.11, 0.73, 22.75], [0.08, 3.02, 24.38], [0.21, 6.3, 43.55], [0.28, 8.23, 42.88], [3.08, 3.25, 42.75], [3.26, 8.55, 42.55], [0.45, 2.51, 42.54], [1.72, 0.24, 42.25], [4.48, 5.93, 42.4], [4.82, 0.25, 42.27], [1.59, 5.63, 42.17], [0.28, 9.74, 41.33], [3.24, 4.57, 41.39], [1.65, 8.64, 40.39], [4.83, 3.67, 40.57], [4.85, 8.69, 40.33], [1.96, 3.52, 40.21], [3.3, 1.14, 40.25], [0.2, 6.26, 39.97], [0.3, 0.72, 39.88], [3.25, 5.92, 39.94], [3.19, 8.01, 38.84], [0.25, 2.78, 38.85], [3.17, -0.38, 37.75], [0.2, 4.83, 37.75], [0.23, 9.74, 37.58], [3.2, 4.53, 37.58], [4.47, 2.1, 37.45], [1.49, 7.3, 37.45], [1.67, 1.95, 37.25], [4.65, 7.15, 37.25], [3.19, 1.04, 36.34], [0.21, 6.25, 36.34], [4.71, 0.13, 35.43], [1.73, 5.34, 35.43], [1.91, -0.02, 35.23], [4.89, 5.19, 35.23], [0.2, 2.76, 35.1], [3.18, 7.97, 35.1], [3.21, 2.45, 34.93], [0.23, 7.66, 34.93], [0.2, 9.71, 33.84], [3.17, 4.5, 33.84], [0.16, 1.34, 32.75], [3.14, 6.55, 32.75], [3.17, 1.04, 32.59], [0.19, 6.25, 32.59], [1.46, 3.81, 32.46], [4.43, 9.02, 32.46], [4.61, 3.66, 32.26], [1.64, 8.87, 32.26], [0.18, 2.76, 31.35], [3.16, 7.96, 31.35], [1.7, 1.85, 30.44], [4.68, 7.06, 30.44], [4.85, 1.7, 30.24], [1.88, 6.91, 30.24], [3.14, 4.48, 30.11], [0.17, 9.68, 30.11], [0.2, 4.17, 29.94], [3.17, 9.38, 29.94], [3.2, 0.99, 28.79], [0.18, 6.21, 28.9], [3.03, 3.04, 27.92], [0.21, 8.31, 27.76], [0.22, 2.75, 27.67], [3.11, 7.93, 27.42], [4.41, 5.47, 27.56], [1.6, 0.37, 27.02], [1.62, 5.38, 27.32], [4.82, 0.4, 27.27], [3.13, 4.39, 26.46], [0.19, 9.63, 26.31], [4.6, 3.36, 25.64], [1.59, 8.6, 25.33], [1.82, 3.41, 25.29], [4.69, 8.86, 25.34], [-0.08, 6.34, 25.27], [3.19, 0.86, 24.79], [3.23, 5.73, 25.02], [0.09, 1.14, 24.1], [2.43, 7.95, 23.15]], "largest_force_eV_per_A": 0.06}, "notes_on_the_results": {"warnings": ["Alone, the slab of MgB₇ has states deep in its gap, as a face that isn't fully reconstructed does. Its bare levels, the dipole and the work may therefore be far from a real surface's, and so may the line-up where the crystals hardly bond.", "Ba₂BiSbO₆'s bare levels, and so the dipole, are those of its partly filled plane, and may be far from a real surface's. So may the line-up, where the crystals hardly bond.", "The joined cell has rearranged, moving an atom of Mg in MgB₇ by 3.7 Å, and another search could end elsewhere.", "The crystals have begun to react or mix, and the values include that. These atoms have lost at least half of their shortest bonds to their own crystal, and are bonded to the other: 1 Mg of MgB₇ (from B to O), 1 O of Ba₂BiSbO₆ (from Sb to B) and 1 Bi of Ba₂BiSbO₆ (from O to B).", "The comparison with measurements had no search of the whole zone, and took every spin–orbit shift from r²SCAN, so it doesn't test how the edges of Ba₂BiSbO₆ are found here."]}, "run_times": ["structure search with the learned potential PET-MAD and D3 (208 atoms): 610 s on 16 vCPUs (AMD EPYC).", "r²SCAN+rVV10 potentials and edges of a bulk crystal in our DFT code, 2 runs (10 to 32 atoms): 5 to 11 s each on 16 vCPUs (AMD EPYC, Intel Xeon).", "HSE06 band edges of a bulk crystal in our DFT code, 2 runs (10 to 32 atoms): 11 to 22 s each on 16 vCPUs (Intel Xeon).", "r²SCAN+rVV10 relaxation of a slab in our DFT code, 4 runs (80 to 208 atoms): 72 to 1,772 s each on 16 vCPUs (AMD EPYC, Intel Xeon).", "r²SCAN+rVV10 single point of a slab in our DFT code, 3 runs (80 to 208 atoms): 33 to 195 s each on 16 vCPUs (Intel Xeon).", "HSE06 band edges of MgB₇, at listed points and over the zone, in our DFT code (32 atoms): 12 s on 16 vCPUs (Intel Xeon).", "HSE06 band edges of Ba₂BiSbO₆, at listed points and over the zone, in our DFT code (10 atoms): 13 s on 16 vCPUs (AMD EPYC).", "HSE06 band edges of Ba₂BiSbO₆ over the zone, without and with spin–orbit coupling, each started from r²SCAN, in our DFT code (10 atoms): 150 s on 16 vCPUs (Intel Xeon)."]}